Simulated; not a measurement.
{"material": "P-3m1 Ta₂C(0001) on R3m InSe(0001)", "family": "metals on semiconductors and insulators", "design": {"substrate": "InSe R3m", "film": "Ta2C", "fit": 1}, "method": "One abrupt interface between two stoichiometric slabs in vacuum, at 0 K, with the film strained to the substrate. Indices are on the axes of each space group's standard setting. Each crystal was relaxed beforehand in r²SCAN+rVV10 in VASP. The learned potential PET-MAD ranked its faces and endings, and with D3 chose the arrangement, and but for magnetic metals and some other magnets set the film's thinning and inner displacements and each slab's far face, which DFT holds as they are. r²SCAN+rVV10 in our DFT code (PAW, 480 eV, dipole correction) relaxed up to 6 Å on each side of the interface, and the same atoms of each slab alone, for up to three pairs of endings. The values are those of the pair with the highest work of separation less the cost of its two cuts, which is the potential's less what the bare slabs gain in DFT. Band edges are those of the unstrained bulk crystals in HSE06, plus any spin–orbit shift from r²SCAN in VASP, lined up by the atoms' potentials in each slab's middle, and followed to the interface along any field there.", "check_against_measurements": {"summary": "The barriers were compared with published measurements on 249 pairs, whatever face was measured and with a pair's two barriers related by its measured gap, and were 0.45 eV off for electrons and 0.53 for holes (root mean square), with the largest misses on wide gaps. Their differences between two substrates under one metal beat predicting none, though for electrons only narrowly without the gaps of over 5 eV, but those between two metals on one substrate didn't: they were 0.44 eV off against 0.38, though 70% of those measured at 0.2 eV or more had the right sign. The works were compared with those of 62 pairs, mostly from liquid drops on ceramics or glass and then raised by 28% (the median by which the solid metals' calculated surface energies exceed their liquids' measured surface tensions), and were 0.76 J/m² too high on average, most of all on nitrides, SiC and diamond, and their differences were worse than predicting none (1.04 against 0.54 J/m²). The dipole is unchecked. Where two metals' barriers were calculated to differ by 0.65 eV or more, the measured difference was typically a third of that, so a ranking of metals is the calculation's, and may not hold in real contacts. The 25 electron barriers that were calculated at 0.6 eV or less, with 1.5 eV or more for holes, were 0.5 eV too low on average. About a fifth of the library was added after this comparison: most of its magnets, ordered alloys and semimetals, every crystal of over 24 atoms, and those with Pr, Nd or a noble gas. Eleven electron barriers with those metals, seven of them Cr's, were then 0.77 eV off, or 0.43 without Cr on BN, which was 2.2 eV too low. Three more were stopped unfinished.", "properties": {"electron barrier": {"bar": "missed, with an error in a change of substrate of 0.63 eV, against a bar of 0.40 and 1.31 for predicting no change", "least_change_taken_as_resolved": "0.65 eV"}, "hole barrier": {"bar": "missed, with an error in a change of substrate of 0.80 eV, against a bar of 0.40 and 1.71 for predicting no change", "least_change_taken_as_resolved": "0.8 eV"}}, "failed": {"a barrier's change between two metals on one substrate": "an error of 0.44 eV, against a bar of 0.40 and 0.38 for predicting no change", "work of separation": "an error in a change of 1.04 J/m², against a bar of 0.45 and 0.54 for predicting no change"}}, "known_limit": "Against measurements of liquid metals on crystals with a gap, this method's works of separation did worse than predicting no change. They are those of ideal, clean faces, and can be many times the measured ones, above all on diamond, SiC and nitrides. Our DFT code often warns that a k-mesh, which is shifted off Γ, lacks the crystal's symmetry. For 107 bulk crystals with that warning, the HSE06 gaps were within 0.1 eV of VASP's. Its effect on the slabs is untested.", "warnings": ["Nothing tests how far the two crystals would react in time, or whether this interface could be grown. Other faces, endings or oxygen contents can give very different values."], "caution": "Some of these results are doubtful; see the notes after them.", "substrate": {"formula": "InSe", "space_group": "R3m", "lattice_lengths_A": [4.022, 4.022, 25.297], "face": "(0001)", "cells_in_the_ending": 1, "outer_planes_before_relaxing": "Se, In at 1.3 Å", "on_the_relaxed_bare_face": "each element's outermost atom lies at a depth of 0.0 Å for Se and 1.3 Å for In", "hse06_gap_eV": 1.12, "r2scan_rvv10_gap_without_spin_orbit_coupling_eV": 0.8, "spin_orbit_coupling_included": true, "bare_ionisation_energy_eV": 5.68, "bare_electron_affinity_eV": 4.55}, "film": {"formula": "Ta2C", "space_group": "P-3m1", "lattice_lengths_A": [3.103, 3.103, 4.935], "face": "(0001)", "cells_in_the_ending": 1, "outer_planes_before_relaxing": "Ta, C at 1.3 Å, Ta at 2.5 Å", "on_the_relaxed_bare_face": "each element's outermost atom lies at a depth of 0.0 Å for Ta and 1.2 Å for C", "note": "The lattice lengths are the unstrained crystal's, and the bare levels the strained film's.", "bare_work_function_eV": 5.06}, "fit": "7 cells of Ta₂C(0001) on 4 of InSe(0001), with [41-50] along [1-210], in 56.0 Å² and 111 atoms; the film is strained by −2.0% and −2.0% in the plane and +1.5% along its normal", "values": {"electron_barrier_eV": 0.57, "hole_barrier_eV": 0.55, "work_of_separation_J_per_m2": 1.91, "shortest_distance_across_A": 2.52, "interface_dipole_eV": -0.06}, "standard_errors": {}, "definitions": {"electron_barrier_eV": "The substrate's conduction edge less the Fermi level.", "hole_barrier_eV": "The Fermi level less the substrate's valence edge.", "work_of_separation_J_per_m2": "The energy to part the interface into two relaxed slabs, with the film still strained.", "shortest_distance_across_A": "The shortest distance between an atom of the substrate and one of the film.", "interface_dipole_eV": "How far joining raises the film's levels against the substrate's, from where a common vacuum level puts them."}, "search": ["the learned potential PET-MAD, with D3's dispersion, relaxed 32 placings, and has a work of separation of 2.23 J/m² for this one", "InSe ends, before relaxing and in one cell of its face, in Se, In at 1.3 Å", "Ta₂C ends, before relaxing and in one cell of its face, in Ta, C at 1.3 Å, Ta at 2.5 Å"], "other_endings": [], "bonding": "shortest distance across 2.52 Å (Ta–Se, the film's atom first); contacts within 1.17 times their covalent radii and 0.7 Å of both atoms' shortest: Ta–Se 21.4 per nm² at 2.52–2.85 Å", "structure": {"cell_A": [[8.044, 0.0, 0.0], [-4.022, 6.966, 0.0], [0.0, 0.0, 50.4]], "symbols": "Se In In Se Se In In Se Se In In Se Se In In Se Se In In Se Se In In Se Se In In Se Se In In Se Se In In Se Se In In Se Se In In Se Se In In Se Ta C Ta Ta C Ta Ta C Ta Ta C Ta Ta C Ta Ta C Ta Ta C Ta Ta C Ta Ta C Ta Ta C Ta Ta C Ta Ta C Ta Ta C Ta Ta C Ta Ta C Ta Ta C Ta Ta C Ta Ta C Ta Ta C Ta Ta C Ta Ta C Ta", "substrate_atoms": 48, "positions_from_the_learned_potential_A": [[2.02, 3.49, 6.61], [0.0, 2.33, 7.88], [-0.0, 2.32, 10.68], [4.02, 0.0, 11.95], [-0.0, 2.32, 15.05], [2.01, 1.16, 16.32], [2.01, 1.16, 19.11], [0.0, 2.32, 20.38], [2.01, 1.16, 23.49], [-3.99, 6.95, 24.8], [-2.27, 5.63, 27.07], [0.06, 2.98, 29.26], [4.03, 0.01, 6.61], [-2.01, 5.81, 7.88], [-2.01, 5.81, 10.68], [2.01, 3.48, 11.95], [-2.01, 5.81, 15.05], [0.0, 4.64, 16.32], [0.0, 4.64, 19.11], [-2.01, 5.81, 20.38], [-0.0, 4.64, 23.49], [-1.99, 3.47, 24.82], [6.63, 1.24, 27.09], [2.48, 0.75, 29.23], [-2.01, 3.49, 6.61], [4.03, 2.33, 7.88], [4.02, 2.32, 10.68], [8.04, 0.0, 11.95], [4.02, 2.32, 15.05], [6.03, 1.16, 16.32], [6.03, 1.16, 19.11], [4.02, 2.32, 20.38], [6.03, 1.16, 23.49], [0.02, 6.96, 24.8], [0.68, 4.83, 27.06], [4.81, 3.75, 29.27], [0.0, 0.01, 6.61], [2.02, 5.81, 7.88], [2.01, 5.81, 10.68], [6.03, 3.48, 11.95], [2.01, 5.81, 15.05], [4.02, 4.64, 16.32], [4.02, 4.64, 19.11], [2.01, 5.81, 20.38], [4.02, 4.64, 23.49], [2.03, 3.48, 24.78], [3.75, 2.2, 27.02], [2.36, 5.96, 29.26], [1.86, 2.7, 43.79], [3.01, 4.03, 42.5], [3.59, 2.37, 41.21], [1.87, 2.7, 38.78], [3.02, 4.02, 37.5], [3.59, 2.36, 36.22], [1.87, 2.69, 33.75], [3.0, 4.02, 32.47], [3.6, 2.34, 31.21], [7.04, 1.7, 43.79], [0.14, 3.03, 42.5], [0.72, 1.37, 41.21], [7.04, 1.7, 38.78], [0.14, 3.03, 37.5], [0.72, 1.37, 36.22], [7.03, 1.72, 33.78], [0.15, 3.01, 32.52], [0.74, 1.38, 31.21], [-2.73, 6.68, 43.79], [2.44, 1.04, 42.5], [-1.01, 6.35, 41.21], [-2.73, 6.68, 38.78], [2.44, 1.04, 37.5], [-1.01, 6.34, 36.22], [-2.76, 6.67, 33.79], [2.44, 1.02, 32.52], [-1.01, 6.35, 31.31], [4.16, 0.71, 43.79], [5.31, 2.04, 42.5], [5.89, 0.38, 41.21], [4.17, 0.71, 38.78], [5.31, 2.03, 37.5], [5.89, 0.37, 36.22], [4.16, 0.71, 33.81], [5.29, 2.06, 32.53], [5.88, 0.38, 31.32], [2.44, 5.68, 43.79], [7.61, 0.04, 42.5], [4.16, 5.35, 41.21], [2.44, 5.68, 38.78], [7.61, 0.04, 37.5], [4.16, 5.35, 36.22], [2.44, 5.67, 33.8], [7.6, 0.06, 32.51], [4.12, 5.33, 31.23], [4.74, 3.69, 43.79], [-2.16, 5.02, 42.5], [-1.58, 3.36, 41.21], [4.74, 3.69, 38.78], [-2.16, 5.02, 37.5], [-1.58, 3.36, 36.22], [4.72, 3.7, 33.79], [-2.17, 5.01, 32.52], [-1.58, 3.36, 31.23], [-0.43, 4.69, 43.79], [0.72, 6.02, 42.5], [1.29, 4.36, 41.21], [-0.43, 4.69, 38.78], [0.72, 6.01, 37.5], [1.29, 4.35, 36.22], [-0.43, 4.67, 33.78], [0.73, 6.02, 32.52], [1.25, 4.36, 31.21]], "relaxed_positions_A": [[2.02, 3.49, 6.61], [0.0, 2.33, 7.88], [0.0, 2.32, 10.68], [4.02, 0.0, 11.95], [0.0, 2.32, 15.05], [2.01, 1.16, 16.32], [2.01, 1.16, 19.11], [0.0, 2.32, 20.38], [2.01, 1.16, 23.49], [-4.0, 6.95, 24.82], [-2.26, 5.68, 27.01], [0.08, 3.01, 29.22], [4.03, 0.01, 6.61], [-2.01, 5.81, 7.88], [-2.01, 5.81, 10.68], [2.01, 3.48, 11.95], [-2.01, 5.81, 15.05], [0.0, 4.64, 16.32], [0.0, 4.64, 19.11], [-2.01, 5.81, 20.38], [0.0, 4.64, 23.49], [-2.0, 3.47, 24.84], [6.6, 1.31, 27.1], [2.5, 0.68, 29.17], [-2.01, 3.49, 6.61], [4.03, 2.33, 7.88], [4.02, 2.32, 10.68], [8.04, 0.0, 11.95], [4.02, 2.32, 15.05], [6.03, 1.16, 16.32], [6.03, 1.16, 19.11], [4.02, 2.32, 20.38], [6.03, 1.16, 23.49], [0.01, 6.97, 24.79], [0.65, 4.85, 27.06], [4.78, 3.73, 29.24], [0.0, 0.01, 6.61], [2.02, 5.81, 7.88], [2.01, 5.81, 10.68], [6.03, 3.48, 11.95], [2.01, 5.81, 15.05], [4.02, 4.64, 16.32], [4.02, 4.64, 19.11], [2.01, 5.81, 20.38], [4.02, 4.64, 23.49], [2.04, 3.48, 24.79], [3.71, 2.15, 26.99], [2.37, 6.04, 29.23], [1.86, 2.71, 43.78], [3.01, 4.03, 42.48], [3.59, 2.37, 41.2], [1.87, 2.7, 38.77], [3.01, 4.03, 37.49], [3.59, 2.37, 36.21], [1.87, 2.7, 33.73], [3.01, 4.02, 32.45], [3.61, 2.35, 31.2], [7.04, 1.71, 43.78], [0.14, 3.04, 42.48], [0.71, 1.38, 41.2], [7.04, 1.71, 38.77], [0.14, 3.04, 37.49], [0.72, 1.38, 36.21], [7.04, 1.73, 33.76], [0.15, 3.02, 32.48], [0.74, 1.39, 31.16], [-2.73, 6.69, 43.78], [2.44, 1.05, 42.48], [-1.01, 6.36, 41.2], [-2.73, 6.69, 38.77], [2.44, 1.05, 37.49], [-1.01, 6.35, 36.21], [-2.74, 6.68, 33.76], [2.44, 1.03, 32.5], [-1.0, 6.35, 31.3], [4.16, 0.72, 43.78], [5.31, 2.04, 42.48], [5.89, 0.38, 41.2], [4.16, 0.71, 38.77], [5.31, 2.04, 37.49], [5.89, 0.38, 36.21], [4.16, 0.71, 33.78], [5.31, 2.05, 32.52], [5.88, 0.38, 31.32], [2.44, 5.69, 43.78], [7.61, 0.05, 42.48], [4.16, 5.36, 41.2], [2.44, 5.69, 38.77], [7.61, 0.05, 37.49], [4.16, 5.36, 36.21], [2.45, 5.68, 33.76], [7.6, 0.07, 32.48], [4.15, 5.34, 31.2], [4.74, 3.7, 43.78], [-2.16, 5.03, 42.48], [-1.58, 3.37, 41.2], [4.74, 3.7, 38.77], [-2.16, 5.03, 37.49], [-1.58, 3.37, 36.21], [4.73, 3.71, 33.75], [-2.16, 5.02, 32.5], [-1.59, 3.37, 31.2], [-0.43, 4.7, 43.78], [0.71, 6.02, 42.48], [1.29, 4.36, 41.2], [-0.43, 4.7, 38.77], [0.72, 6.02, 37.49], [1.29, 4.36, 36.21], [-0.43, 4.68, 33.75], [0.72, 6.02, 32.52], [1.27, 4.37, 31.19]], "largest_force_eV_per_A": 0.038}, "notes_on_the_results": {"warnings": ["The joined cell has rearranged, moving an atom of Se in InSe by 3.4 Å, and another search could end elsewhere."]}, "run_times": ["structure search with the learned potential PET-MAD and D3 (111 atoms): 137 s on 16 vCPUs (Intel Xeon).", "r²SCAN+rVV10 potentials and edges of a bulk crystal in our DFT code (4 atoms): 8 s on 16 vCPUs (Intel Xeon).", "HSE06 band edges of a bulk crystal in our DFT code (4 atoms): 13 s on 16 vCPUs (AMD EPYC).", "r²SCAN+rVV10 relaxation of a slab in our DFT code, 3 runs (48 to 111 atoms): 25 to 218 s each on 16 vCPUs (AMD EPYC).", "r²SCAN+rVV10 single point of a slab in our DFT code (111 atoms): 212 s on 60 vCPUs (AMD EPYC).", "r²SCAN+rVV10 single point of a slab in our DFT code, 2 runs (48 to 63 atoms): 117 to 209 s each on 16 vCPUs (AMD EPYC)."]}